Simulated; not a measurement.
{"property": "segregation of a dopant, solute or vacancy to a planar fault", "host": "Ru", "host_structure": "hcp", "fault": "top of the slip by 1/3[-1 2 -1 0] on (1 0 -1 0)", "guest": "Hf on a site of Ru", "series": ["Guests on sites of Ru at the top of the slip by 1/3[-1 2 -1 0] on (1 0 -1 0) in hcp Ru"], "definition": "A segregation energy is that of the cell with the guest at a site, less that with it at the reference, 10.2 Å from the fault's middle. A negative one means that the fault binds the guest. The crystal has slipped by 0.40 of the vector, where its energy is highest, so a negative one lowers the barrier to slip.", "method": "r²SCAN, with plane waves and PAW, in a fixed periodic cell of 144 sites, in which the faults lie 21 Å apart and the guest 10.1 Å from its images. The learned potential PET-MAD, which knows no charge, relaxed 15 starts, with the guest or its neighbours pushed off each site. r²SCAN relaxed every atom, from each ideal site, keeping each start's symmetry, with each atomic plane's centre held sideways. The plane waves faded out smoothly about a cutoff of 450 eV, with Gaussian smearing of 0.2 eV, and energies are taken to zero width. It was relaxed on 4×4×1 k-points, and its energy is on 6×6×2. The DFT code's search for lower electronic states ran on each final structure, on the coarser mesh, and included magnetic ones. PBEsol and RPBE repeated the main sites as single points on r²SCAN's structures, at 360 and 360 eV. The structures were scaled by 0.996 for PBEsol and 1.011 for RPBE, which brings the pure host to that functional's own volume. There is no spin–orbit coupling, and no vibration or temperature. Neighbours are listed out to 3.22 Å, or to 1.22 times the nearest one's distance if that is more.", "known_errors": "These segregation energies haven't been checked against measurements. Wider or longer cells, or denser k-meshes, moved the energies of ten substitutional solutes in nonmagnetic elemental metals by 0.005 eV (5%) on average, and at most by 0.02. Larger cells weren't tried in compounds. A search with three times the starts and no symmetry changed one of 13 cases drawn at random, none of them an interstitial, by over 0.01 eV. That was Ni in TiN, by 0.06, which can leave its site in several directions. A metal's expansion is an estimate, corrected by the finer mesh's stress and a guessed stiffness, and can differ by 0.05 Å from its relaxed structure's.", "doubts": ["Some of these results are doubtful; see the notes after them."], "segregation_energy_on_the_site_nearest_the_fault's_middle_eV": {"r2SCAN": -0.897, "PBEsol": -0.917, "RPBE": -0.849}, "agreement": "The methods agree on the sign. They span 0.068, or 8% of their mean size.", "sites": [{"height_ang": -0.83, "segregation_energy_eV": {"r2SCAN": -0.897, "PBEsol": -0.917, "RPBE": -0.849}, "r2SCAN": {"without_the_guest": {"neighbours_ang": "1 Ru at 2.570, 4 Ru at 2.678, 2 Ru at 2.704, 2 Ru at 2.724, 2 Ru at 2.911, 2 Ru at 3.152", "bader_charge_e": 0.0}, "neighbours_ang": "1 Ru at 2.569, 2 Ru at 2.761, 2 Ru at 2.766, 1 Ru at 2.771, 1 Ru at 2.806, 1 Ru at 2.833, 1 Ru at 2.846, 2 Ru at 2.942, 2 Ru at 3.087", "move_off_the_site_ang": 0.09, "bader_charge_e": 1.65, "segregation_on_the_coarser_mesh_eV": -0.895}}, {"height_ang": -1.73, "segregation_energy_eV": {"r2SCAN": -0.571, "PBEsol": -0.57, "RPBE": -0.522}, "r2SCAN": {"without_the_guest": {"neighbours_ang": "1 Ru at 2.570, 2 Ru at 2.589, 2 Ru at 2.639, 4 Ru at 2.678, 2 Ru at 2.704", "bader_charge_e": 0.0}, "neighbours_ang": "1 Ru at 2.584, 2 Ru at 2.695, 1 Ru at 2.712, 2 Ru at 2.753, 2 Ru at 2.767, 2 Ru at 2.783, 1 Ru at 2.803", "move_off_the_site_ang": 0.11, "bader_charge_e": 1.59, "segregation_on_the_coarser_mesh_eV": -0.58}}, {"height_ang": -3.2, "segregation_energy_eV": {"r2SCAN": -0.214}, "r2SCAN": {"without_the_guest": {"neighbours_ang": "2 Ru at 2.589, 4 Ru at 2.647, 2 Ru at 2.704, 4 Ru at 2.725", "bader_charge_e": 0.01}, "neighbours_ang": "2 Ru at 2.651, 4 Ru at 2.722, 1 Ru at 2.749, 2 Ru at 2.760, 1 Ru at 2.767, 1 Ru at 2.819, 1 Ru at 2.825", "move_off_the_site_ang": 0.06, "bader_charge_e": 1.61, "segregation_on_the_coarser_mesh_eV": -0.225}}, {"height_ang": -8.68, "segregation_energy_eV": {"r2SCAN": -0.056}, "r2SCAN": {"without_the_guest": {"neighbours_ang": "6 Ru at 2.642, 2 Ru at 2.696, 4 Ru at 2.704", "bader_charge_e": 0.0}, "neighbours_ang": "6 Ru at 2.704, 5 Ru at 2.758, 1 Ru at 2.762", "move_off_the_site_ang": 0.0, "bader_charge_e": 1.61, "segregation_on_the_coarser_mesh_eV": -0.048}}, {"height_ang": 10.25, "role": "the reference", "stands_at_eV": 0.0, "r2SCAN": {"without_the_guest": {"neighbours_ang": "6 Ru at 2.642, 6 Ru at 2.705", "bader_charge_e": 0.0}, "neighbours_ang": "4 Ru at 2.701, 2 Ru at 2.706, 3 Ru at 2.760, 1 Ru at 2.763, 2 Ru at 2.768", "move_off_the_site_ang": 0.01, "bader_charge_e": 1.61}}], "relaxation_volume_at_the_reference_from_the_cell's_pressure_r2SCAN_ang3": 6.3, "clean_fault_r2SCAN": {"energy_mJ_per_m2": 1213, "expansion_along_the_normal_ang": 0.19, "volume_for_each_site_ang3": 13.62}, "perfect_crystal_r2SCAN": {"space_group": "P6_3/mmc (194)", "unstrained_cell_to_which_the_indices_refer": {"a_ang": 2.704, "b_ang": 2.704, "c_ang": 4.263, "alpha": 90.0, "beta": 90.0, "gamma": 120.0}, "bulk_modulus_at_fixed_shape_and_sites_GPa": 338}, "structures_r2SCAN": {"about": "The atoms are those nearest the guest, in Å from it, with z along the fault's normal.", "cell_ang": [[5.409, -8.525, 0.0], [5.409, 8.525, 0.0], [0.27, 0.0, 21.272]], "at_a_height_of_-0.83_ang": ["Hf 0.000 0.000 0.000", "Ru 0.249 0.000 2.557", "Ru 1.358 2.180 -1.011", "Ru 1.358 -2.180 -1.011", "Ru -1.377 2.178 -1.004", "Ru -1.377 -2.178 -1.004", "Ru 2.769 0.000 -0.081", "Ru -2.804 0.000 -0.100", "Ru -1.371 0.000 -2.479", "Ru 1.355 0.000 -2.503", "Ru -1.100 2.223 1.583", "Ru -1.100 -2.223 1.583", "Ru 1.615 2.108 1.573", "Ru 1.615 -2.108 1.573", "Ru -2.397 0.000 2.449", "Ru 2.963 0.000 2.473", "Ru -0.009 2.119 -3.246", "Ru -0.009 -2.119 -3.246", "Ru -0.017 4.242 -0.096", "Ru -0.017 -4.242 -0.096", "Ru 0.260 2.149 3.943", "Ru 0.260 -2.149 3.943", "Ru -3.781 -2.095 1.574", "Ru -3.781 2.095 1.574", "Ru 4.047 0.000 -2.467", "Ru 2.698 2.133 -3.273", "Ru 2.698 -2.133 -3.273", "Ru -2.716 -2.131 -3.272", "Ru -2.716 2.131 -3.272", "Ru -4.072 0.000 -2.480"], "at_the_reference": ["Hf 0.000 0.000 0.000", "Ru -1.381 -2.177 0.806", "Ru -1.381 2.177 0.806", "Ru 1.381 -2.177 0.807", "Ru 1.381 2.177 0.807", "Ru 0.000 -2.185 -1.595", "Ru 0.000 2.185 -1.595", "Ru -1.384 0.000 -2.386", "Ru 1.385 0.000 -2.386", "Ru -2.762 0.000 -0.002", "Ru 2.763 0.000 -0.002", "Ru 1.373 0.000 2.403", "Ru -1.373 0.000 2.403", "Ru 2.697 -2.130 -1.555", "Ru 2.697 2.130 -1.555", "Ru -2.697 -2.131 -1.555", "Ru -2.697 2.131 -1.555", "Ru 0.000 -2.126 3.125", "Ru 0.000 2.126 3.125", "Ru 0.000 4.247 0.008", "Ru 0.000 -4.247 0.008", "Ru 1.355 -2.141 -3.902", "Ru 1.355 2.141 -3.902", "Ru -1.355 -2.141 -3.902", "Ru -1.355 2.141 -3.902", "Ru 2.704 -2.136 3.146", "Ru 2.704 2.136 3.146", "Ru -2.704 -2.136 3.145", "Ru -2.704 2.136 3.145", "Ru 0.000 0.000 -4.678"]}, "notes_on_the_results": {"doubts": ["The two farthest sites differ by 0.056 eV, or 6% of the largest energy near the fault, so the reference is that uncertain."]}, "run_times": ["r²SCAN relaxation of the perfect crystal, in the DFT code (2 atoms): 19 s on 8 vCPUs (AMD EPYC).", "r²SCAN single points of the perfect crystal, in the DFT code (18 atoms): 277 s on 8 vCPUs (AMD EPYC).", "r²SCAN relaxations and single points along a slip, in the DFT code (18 atoms): 1,127 s on 16 vCPUs (AMD EPYC).", "a search of a guest's sites and forms on the learned potential PET-MAD (144 atoms): 40 s on 16 vCPUs (Intel Xeon).", "r²SCAN runs of the wide cell without a guest, in the DFT code, 2 runs (144 atoms): 189 to 1,258 s each on 16 vCPUs (AMD EPYC).", "r²SCAN relaxation and single point of a guest at one site, in the DFT code, 5 runs (144 atoms): 4,550 to 10,438 s each on 16 vCPUs (AMD EPYC, Intel Xeon).", "PBEsol search for the perfect crystal's volume, in the DFT code (2 atoms): 7 s on 8 vCPUs (AMD EPYC).", "PBEsol single points on r²SCAN's structures, in the DFT code, 3 runs (144 atoms): 887 to 1,293 s each on 16 vCPUs (AMD EPYC).", "RPBE search for the perfect crystal's volume, in the DFT code (2 atoms): 9 s on 8 vCPUs (AMD EPYC).", "RPBE single points on r²SCAN's structures, in the DFT code, 3 runs (144 atoms): 902 to 1,323 s each on 16 vCPUs (AMD EPYC, Intel Xeon)."]}